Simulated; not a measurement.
{"reaction": "RuOF4 + AlH(CH3)2 → RuH(O)F3 + Al(CH3)2F", "what": "Exchange of ligands in the gas: F on Ru changes places with H on the Al of AlH(CH3)2.", "about": "One reaction of two uncharged molecules in the gas. The first is a precursor for atomic layer or chemical vapour deposition, a fragment of one or the product of its earlier exchanges, and the other a co-reactant, etchant, by-product or radical that it may meet. Such reactions run where doses overlap, and are only analogues of those on a surface. The reaction was listed by rule, so the same pair may react faster in another way, and its molecules may never have been made. Each is taken as a monomer, though some, such as BH3 and many of Al's, dimerise. Formulas show which atoms are joined, and no multiple bonds.", "method": {"program": "PySCF 2.15.1, in Gaussian basis sets with density fitting. Elements beyond Kr have scalar-relativistic core potentials, and lighter ones no relativity.", "search": "The learned potential OrbMol-v2 searched each molecule's shapes, conformers and spins. It sought the path from random guesses with the bonds half made, and by drawing the free molecules together, and followed each saddle down on both sides. Isomers of one complex are taken to interconvert freely.", "structures": "The lowest few forms of each molecule and the lowest path's saddles were relaxed in ωB97X-D3(BJ), in def2-TZVP with def2-SVP on C and H. So were that path's intermediates, and the reactants' complex and the deepest one where the potential binds them by over 34 kJ/mol, in one whole spin. That functional also gave the harmonic vibrations (by finite differences), the dipoles, the Mayer bond orders and the Hirshfeld charges, whose free atoms are spherical, spin-restricted Hartree–Fock ones.", "energies": "Single points on those structures in def2-TZVPD, with no counterpoise correction. ωB97M-V is the main method, and each molecule has the spin that is lowest in it. Open shells are unrestricted, and so is a singlet saddle, pair's complex or molecule with a partly filled d shell, where ωB97X-D3(BJ) finds that lower. Those states were tested for stability only in that functional, from which the others start. The d⁰ molecules of Cr, Ru and Os were tested too, unless a doubt says otherwise, but are taken as open shells only where all four functionals prefer that by 8 kJ/mol or more, since exact exchange favours it. Other singlet molecules are restricted and untested. r²SCAN has no exact exchange, and usually puts barriers too low. Spin–orbit coupling is left out, but for the levels of free O, OH and halogen atoms, which are from separate first-order PBE0 runs in our DFT code.", "CCSD(T)": "On restricted Hartree–Fock orbitals with a frozen core, in def2-TZVPP, plus MP2's change on going to def2-QZVPP. It isn't extrapolated to a complete basis. Transition metals' outer s and p shells, and the d shells of Ga to Br and In to I, are correlated in these valence bases with no counterpoise correction, which overbinds their saddles and complexes (by up to 26 kJ/mol, or 39%, in a few tests in MP2).", "thermal_terms": "Ideal gases at 1 bar, of rigid rotors with unscaled harmonic vibrations, each in one conformer. The entropy of modes under about 100 cm⁻¹ is damped by Grimme's formula. All the methods share these terms.", "rates": "Transition-state theory from the free reactants over each saddle, with Eckart's tunnelling. That is in series with their meeting, as hard spheres 5 Å across, and with the products' parting, by detailed balance with such a meeting (or for a single product, with its falling apart at kT/h). They're forward rates, in the limit of high pressure, with any complex in a steady state. An error of 10 kJ/mol changes one eightfold at 300 °C. The shared entropies' error can be tenfold too, and isn't in the spread."}, "known_errors": ["Against measurements on small molecules, ωB97M-V missed three of our five marks. Its reaction enthalpies are off by 7 kJ/mol on average (8%) in 27 cases with no transition metal, which passed, and by 20 (24%) in 14 with one, which missed. Its 16 rates of abstraction are off threefold on average, which passed. Its 12 other rates are off twentyfold, and their changes between like cases by 106%, which missed. The worst are its only two of transition metals: Ti(NMe2)4 with NH3 is ten million times too slow, for no known reason, and Fe(CO)4 with H2, which changes spin, 20,000 times too fast. Its 20 activation energies are off by 7 kJ/mol (42%), which missed. In that order CCSD(T), which lacks that Ti case, is off by 6%, 16%, elevenfold, eightfold and 21%. Four more cases have no calculated rate. Nearly all the rates are of silanes and germanes, and none is of Mo, W, Ru, Rh or Ir, nor of an exchange between centres, a silylation, an addition to an oxo or a transfer of O.", "In 47 random cases with a rate, most of them small, a separate search from other random starts gave one over ten times higher in 1 (2%), by 300,000 times, and over ten times lower in 2.", "DFT refines only the potential's lowest saddle for a stage, unless that fails. "], "molecules": {"RuOF4": {"spin": "singlet", "other_spins_over_it_kJ_mol": {"triplet": {"ωB97M-V": 39.7, "PW6B95-D3(BJ)": 29.9, "PBE0-D3(BJ)": 22.1, "r²SCAN-D4": 12.0}}, "reacting_bonds": ["Ru–F 1.83 Å, order 0.83"], "charges_e": ["Ru +1.00"], "dipole_D": 2.36, "symmetry_number": 4}, "AlH(CH3)2": {"spin": "singlet", "reacting_bonds": ["Al–H 1.59 Å, order 0.94"], "charges_e": ["Al +0.55"], "dipole_D": 0.75, "symmetry_number": 2}, "RuH(O)F3": {"spin": "singlet", "reacting_bonds": ["Ru–H 1.56 Å, order 0.89"], "charges_e": ["Ru +0.88"], "dipole_D": 2.66, "symmetry_number": 1}, "Al(CH3)2F": {"spin": "singlet", "reacting_bonds": ["Al–F 1.67 Å, order 1.06"], "charges_e": ["Al +0.65"], "dipole_D": 1.97, "symmetry_number": 2}}, "reaction_enthalpy_at_298_K_kJ_mol": {"ωB97M-V": -237.3, "PW6B95-D3(BJ)": -231.0, "PBE0-D3(BJ)": -226.5, "r²SCAN-D4": -209.8, "CCSD(T)": -241.4, "range": "31.6 kJ/mol, 14% of their mean size", "signs": "agree"}, "of_which_zero_point_kJ_mol": 4.9, "reaction_entropy_at_298_K_J_mol_K": 18.9, "ωB97M-V_reaction_free_energy_at_1_bar_kJ_mol": {"100 °C": -244.4, "200 °C": -246.2, "300 °C": -248.0, "400 °C": -249.7}, "paths": [{"whole_spin": "singlet", "tries": 216, "path": "The lowest found. A lower one may exist.", "stages": [{"imaginary_mode_cm-1": "38i", "enthalpy_over_the_free_reactants_at_298_K_kJ_mol": {"ωB97M-V": -35.6, "PW6B95-D3(BJ)": -42.3, "PBE0-D3(BJ)": -39.4, "r²SCAN-D4": -53.4, "CCSD(T)": -41.2, "range": "17.8 kJ/mol, 42% of their mean size", "signs": "agree"}, "of_which_zero_point_kJ_mol": 4.5, "entropy_at_298_K_J_mol_K": -171.0, "parting": ["Ru–F 1.89 Å, order 0.61", "Al–H 1.60 Å, order 0.94"], "forming": ["Ru–H 3.81 Å, order 0.00", "Al–F 2.07 Å, order 0.23"], "charge_on_the_first_reactants_atoms_e": 0.24, "structure_Å": "Ru 0.00 0.00 0.00; F 0.03 1.61 -0.99; F -0.35 1.13 1.38; F -0.95 -1.21 0.99; F -1.05 -0.59 -1.35; O 1.48 -0.54 -0.02; Al 0.98 1.87 -2.81; C 2.73 1.16 -2.22; H 3.06 1.53 -1.24; H 3.48 1.52 -2.95; H 2.82 0.06 -2.23; C 0.74 3.81 -2.93; H 1.24 4.34 -2.10; H 1.17 4.19 -3.87; H -0.33 4.09 -2.92; H 0.08 0.90 -3.70"}], "lowest_complexes_found": [{"what": "the products' complex", "enthalpy_over_the_free_reactants_at_298_K_kJ_mol": {"ωB97M-V": -352.3, "PW6B95-D3(BJ)": -343.4, "PBE0-D3(BJ)": -331.3, "r²SCAN-D4": -330.3, "range": "22.0 kJ/mol, 6% of their mean size", "signs": "agree"}, "entropy_at_298_K_J_mol_K": -165.7, "parting": ["Ru–F 2.15 Å, order 0.37", "Al–H 3.09 Å, order 0.00"], "forming": ["Ru–H 1.56 Å, order 0.88", "Al–F 1.81 Å, order 0.58"], "other_bonds_between_the_two": ["F–Al 1.85 Å, order 0.50"], "charge_on_the_first_reactants_atoms_e": -0.15}]}], "rates": {"°C": [100, 200, 300, 400], "log10_rate_constant_cm3_per_molecule_and_s": {"ωB97M-V": [-10.4, -11.3, -11.8, -12.1], "PW6B95-D3(BJ)": [-9.8, -10.6, -11.2, -11.6], "PBE0-D3(BJ)": [-10.0, -10.9, -11.5, -11.9], "r²SCAN-D4": [-9.5, -9.7, -10.2, -10.8], "CCSD(T)": [-9.8, -10.7, -11.3, -11.7], "range": [0.9, 1.6, 1.6, 1.3]}, "ωB97M-V_log10_chance_per_collision": [-1.0, -1.8, -2.4, -2.8], "ωB97M-V_limited_at_300_°C_by": "a saddle", "ωB97M-V_tunnelling_factor_at_the_highest_saddle": [1.0, 1.0, 1.0, 1.0]}, "doubts": ["Some of these results are doubtful; see the notes after them."], "notes_on_the_results": {"doubts": ["In ωB97X-D3(BJ) RuH(O)F3 has a triplet form at least 104 kJ/mol lower, in which a new H–O bond has formed, so it may not last.", "Only one of the two searches found the lowest saddle, and it found no other near it. So this pair's saddles are easily missed, and a far lower one may exist.", "Its highest saddle lies below the free reactants in electronic energy, where transition-state theory overstates the rate. No barrier was sought on the way into the complex before it."]}, "run_times": ["search over shapes, conformers and spins, with the learned potential OrbMol-v2, 4 runs (6 to 10 atoms): 15 to 29 s each on 4 vCPUs (AMD EPYC).", "ωB97X-D3(BJ) relaxations and vibrations, and single points in four functionals, in PySCF, 2 runs (6 atoms): 1,578 to 3,253 s each on 16 vCPUs (AMD EPYC).", "ωB97X-D3(BJ) relaxations and vibrations, and single points in four functionals, in PySCF, 2 runs (10 atoms): 106 to 127 s each on 4 vCPUs (AMD EPYC).", "search for a reaction's path, with the learned potential OrbMol-v2, 2 runs (16 atoms): 491 to 937 s each on 16 vCPUs (AMD EPYC).", "ωB97X-D3(BJ) saddle search and vibrations, and single points in four functionals, in PySCF (16 atoms): 1,219 s on 16 vCPUs (AMD EPYC).", "ωB97X-D3(BJ) relaxation of a complex, its vibrations, and single points in four functionals, in PySCF (16 atoms): 1,098 s on 16 vCPUs (Intel Xeon).", "CCSD(T) in a triple-zeta basis, and MP2 in that and a quadruple-zeta one, in PySCF (16 atoms): 7,856 s on 32 vCPUs (AMD EPYC).", "CCSD(T) in a triple-zeta basis, and MP2 in that and a quadruple-zeta one, in PySCF, 3 runs (6 to 10 atoms): 176 to 455 s each on 8 vCPUs (AMD EPYC, Intel Xeon).", "CCSD(T) in a triple-zeta basis, and MP2 in that and a quadruple-zeta one, in PySCF (10 atoms): 158 s on 4 vCPUs (AMD EPYC)."]}